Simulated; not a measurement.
{"material": "amorphous Si₇₇Al₂₃ oxide", "family": "silicate, aluminate and oxynitride glasses", "design": {"Al": 23, "Mg": 0, "Sr": 0, "La": 0, "Y": 0, "Sc": 0, "Ta": 0, "Ti": 0, "nitrogen": 0}, "nominal_atomic_percent": {"Si": 26.69, "Al": 7.97, "O": 65.34}, "method": "One small cell of this glass, which a learned potential quenched from the melt. r²SCAN in the DFT code relaxed the atoms without spin, in a cell whose volume the potential had set, and HSE06 was run on the result. A gap lies between a cell's highest filled and lowest empty levels at Γ, so tail and defect states count. The formation energy is from the elements' crystals and O₂ and N₂ molecules, with no correction. The quench is many orders of magnitude faster than any real melt's, and the glass has no hydrogen or pores, so a deposited film may be denser or lighter. This composition may crystallise or unmix when it is really melted.", "check_against_measurements": "None of these values has been checked against measurements.", "atoms_in_the_cell": {"Al": 6, "O": 51, "Si": 21}, "shows_crystalline_order": false, "formation_energy_ev_per_atom": -2.945, "r2scan_gap_ev": 5.175, "hse06_gap_ev": 6.303, "relaxation": {"converged": true, "steps": 6, "energy_change_ev": -0.061, "largest_force_left_ev_per_angstrom": 0.016}, "structure_from_the_learned_potential": {"cubic_cell_side_angstrom": 10.43, "positions_angstrom": {"Al": [[0.728, 7.324, 5.537], [6.206, 4.343, 0.441], [5.144, 3.668, 3.61], [8.274, 0.289, 8.336], [3.91, 7.728, 2.16], [1.688, 4.48, 6.511]], "O": [[5.927, 3.679, 5.142], [3.627, 7.103, 0.621], [1.487, 5.29, 2.506], [9.147, 6.921, 10.078], [5.563, 8.082, 2.335], [8.655, 3.751, 3.323], [6.288, 4.572, 2.31], [7.253, 9.42, 3.8], [7.497, 5.227, 6.649], [0.972, 8.559, 4.305], [5.798, 2.526, 0.095], [9.459, 1.548, 8.394], [1.577, 0.636, 3.184], [8.019, 2.623, 6.181], [10.08, 1.833, 1.938], [1.308, 7.671, 7.135], [2.464, 8.957, 1.993], [10.372, 4.616, 0.492], [9.576, 6.681, 5.641], [8.742, 9.361, 9.254], [3.066, 3.559, 6.87], [8.639, 1.237, 4.012], [0.116, 8.786, 0.763], [2.175, 8.849, 9.493], [1.868, 2.918, 1.518], [3.364, 9.577, 4.466], [6.014, 0.019, 1.51], [3.559, 1.038, 6.228], [1.685, 5.66, 5.181], [7.442, 6.0, 4.213], [3.535, 8.982, 7.171], [3.56, 4.283, 3.803], [8.001, 8.753, 1.323], [5.111, 2.215, 2.663], [6.685, 0.828, 8.7], [8.099, 10.385, 6.264], [4.998, 5.14, 9.996], [6.189, 3.316, 7.882], [10.33, 1.432, 6.003], [1.598, 0.507, 0.587], [1.66, 1.612, 7.987], [7.27, 7.866, 6.012], [0.316, 3.74, 7.2], [2.422, 4.907, 10.362], [5.581, 9.869, 5.805], [3.316, 6.899, 3.544], [8.607, 5.936, 1.929], [7.798, 4.601, 10.304], [7.596, 2.013, 1.718], [3.277, 6.649, 8.521], [4.18, 1.826, 8.636]], "Si": [[2.566, 5.513, 3.716], [8.007, 6.439, 5.679], [2.539, 8.051, 8.084], [3.976, 9.941, 5.934], [9.009, 5.497, 0.401], [7.026, 9.324, 5.405], [8.783, 1.356, 5.593], [1.43, 4.435, 1.108], [8.78, 2.226, 2.76], [2.005, 9.537, 3.575], [5.745, 2.095, 8.852], [3.623, 5.944, 9.971], [6.057, 1.613, 1.543], [9.064, 8.481, 0.117], [0.205, 2.129, 7.481], [3.124, 2.038, 7.426], [1.207, 1.483, 1.825], [7.762, 5.074, 2.966], [6.733, 9.147, 2.249], [6.857, 3.738, 6.441], [1.599, 9.327, 0.503]]}}, "structure_relaxed_by_dft": {"cubic_cell_side_angstrom": 10.43, "positions_angstrom": {"Al": [[0.726, 7.326, 5.533], [6.207, 4.356, 0.445], [5.139, 3.646, 3.623], [8.288, 0.31, 8.397], [3.905, 7.726, 2.159], [1.704, 4.471, 6.477]], "O": [[5.94, 3.662, 5.148], [3.537, 7.053, 0.661], [1.543, 5.33, 2.474], [9.16, 6.906, 10.079], [5.571, 8.061, 2.282], [8.655, 3.773, 3.312], [6.276, 4.567, 2.32], [7.224, 9.41, 3.787], [7.519, 5.226, 6.654], [0.971, 8.567, 4.305], [5.798, 2.534, 0.096], [9.474, 1.562, 8.395], [1.56, 0.639, 3.189], [8.029, 2.623, 6.213], [10.078, 1.851, 1.938], [1.303, 7.648, 7.142], [2.482, 8.976, 2.001], [10.355, 4.605, 0.541], [9.585, 6.645, 5.619], [8.766, 9.362, 9.27], [3.085, 3.562, 6.855], [8.608, 1.262, 4.003], [0.129, 8.769, 0.777], [2.164, 8.859, 9.493], [1.88, 2.924, 1.548], [3.357, 9.594, 4.472], [6.024, 0.018, 1.493], [3.59, 1.05, 6.224], [1.697, 5.672, 5.168], [7.413, 6.003, 4.221], [3.507, 8.992, 7.173], [3.554, 4.271, 3.816], [8.006, 8.739, 1.32], [5.106, 2.195, 2.663], [6.682, 0.837, 8.701], [8.087, 10.39, 6.24], [4.981, 5.148, 10.021], [6.178, 3.329, 7.881], [10.329, 1.414, 5.984], [1.58, 0.516, 0.583], [1.667, 1.605, 7.948], [7.304, 7.865, 6.016], [0.329, 3.729, 7.156], [2.394, 4.865, 10.32], [5.575, 9.829, 5.813], [3.361, 6.905, 3.57], [8.573, 5.968, 1.932], [7.803, 4.593, 10.314], [7.602, 2.036, 1.696], [3.268, 6.651, 8.538], [4.176, 1.839, 8.642]], "Si": [[2.592, 5.525, 3.707], [8.012, 6.429, 5.673], [2.535, 8.05, 8.092], [3.975, 9.94, 5.943], [9.004, 5.497, 0.428], [7.03, 9.32, 5.394], [8.771, 1.358, 5.584], [1.431, 4.436, 1.111], [8.774, 2.256, 2.75], [2.006, 9.548, 3.577], [5.746, 2.108, 8.852], [3.588, 5.927, 9.982], [6.065, 1.614, 1.542], [9.08, 8.464, 0.125], [0.211, 2.124, 7.452], [3.135, 2.044, 7.419], [1.207, 1.487, 1.829], [7.744, 5.087, 2.97], [6.729, 9.138, 2.228], [6.869, 3.743, 6.451], [1.607, 9.328, 0.507]]}}, "run_times": ["a learned potential's quench at 7 K/ps in LAMMPS, 4 melts to a run, 4 runs (401 atoms): 4,565 to 4,674 s each on 4 vCPUs (AMD EPYC).", "a learned potential's quench of 6 small cells in LAMMPS (78 atoms): 256 s on 4 vCPUs (AMD EPYC).", "r²SCAN relaxation, 6 runs (78 atoms): 15 to 32 s each on 16 vCPUs (AMD EPYC, Intel Xeon).", "r²SCAN single point, 6 runs (78 atoms): 5 to 8 s each on 16 vCPUs (AMD EPYC).", "HSE06 single point, 6 runs (78 atoms): 12 to 30 s each on 16 vCPUs (AMD EPYC, Intel Xeon)."]}